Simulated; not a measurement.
{"series": "Paramagnetic Mg on a cation's site, where that cation's formal charge and the defect's charge add to +4, with S = 1", "what_changes": "the host or the site, and with them perhaps the atom that holds the spin", "about": "These values are gathered from the members' own records, and the series may have further members that aren't given here. A pair of members is compared in the methods that have both. The methods disagree on it if two put it in opposite orders, each by more than any stated margin, and it's otherwise too close to tell if one is within that margin. Signs are counted likewise. A percentage is null where the mean size is within the margin. Agreement between methods doesn't show that they're right.", "quantities": [{"quantity": "the isotropic hyperfine coupling of ²⁵Mg, in MHz", "methods_and_checks": ["These are calculated by DFT in VASP, in HSE06, a dielectric-dependent PBE0, r²SCAN and PBEsol, all at HSE06's static structure, with no spin–orbit coupling. Even in the hybrids, a small isotropic part can be off by tens of per cent or more for that reason, as each record's tests on radicals show. Each cell has one k-point. For the same spin density a coupling goes as 1/S. Against measured couplings, HSE06's median error in size was 7% for nuclei other than transition-metal guests' own, which passed our check, and 39% for those, which missed it: d³ and d⁵ ions were too small, and the d⁷ and d⁸ ions of Co, Ni and Cu too large."], "members": [{"member": "Mg_Al(+1) in α-Al₂O₃", "HSE06": 1.01, "DD-PBE0": 0.97, "r²SCAN": 0.92, "PBEsol": 0.63}, {"member": "Mg_Al(+1) in θ-Al₂O₃", "note": "on site 2 of Al's 2 kinds (6 O at a mean 1.93 Å in the crystal)", "HSE06": 1.87, "DD-PBE0": 1.88, "r²SCAN": 1.6, "PBEsol": 1.32}, {"member": "Mg_B(+1) in bulk hexagonal BN", "HSE06": 7.75, "DD-PBE0": 7.9, "r²SCAN": 6.32, "PBEsol": 5.2}, {"member": "Mg_B(+1) in cubic BN", "note": "its spin is spread widely"}, {"member": "Mg_Ga(+1) in β-Ga₂O₃", "note": "on site 2 of Ga's 2 kinds (6 O at a mean 2.00 Å in the crystal)", "HSE06": 1.61, "DD-PBE0": 1.59, "r²SCAN": 1.6, "PBEsol": 1.44}, {"member": "Mg_In(+1) in bixbyite In₂O₃", "note": "on site 2 of In's 2 kinds (6 O at a mean 2.19 Å in the crystal); perhaps not the lowest state", "HSE06": 3.25, "DD-PBE0": 3.2, "r²SCAN": 2.79, "PBEsol": 2.38}, {"member": "Mg_Si(0) in β-Si₃N₄", "HSE06": 3.06, "DD-PBE0": 3.06, "r²SCAN": 2.68, "PBEsol": 2.0}, {"member": "Mg_Sn(0) in rutile SnO₂", "HSE06": 1.47, "DD-PBE0": 1.45, "r²SCAN": 1.45, "PBEsol": 1.4}]}, {"quantity": "the net spin in the space that is nearer to the guest than to any other atom, in electrons", "methods_and_checks": ["These are calculated by DFT in VASP, in HSE06, a dielectric-dependent PBE0, r²SCAN and PBEsol, all at HSE06's static structure, with no spin–orbit coupling. Even in the hybrids, a small isotropic part can be off by tens of per cent or more for that reason, as each record's tests on radicals show. Each cell has one k-point. For the same spin density a coupling goes as 1/S. Against measured couplings, HSE06's median error in size was 7% for nuclei other than transition-metal guests' own, which passed our check, and 39% for those, which missed it: d³ and d⁵ ions were too small, and the d⁷ and d⁸ ions of Co, Ni and Cu too large."], "members": [{"member": "Mg_Al(+1) in α-Al₂O₃", "HSE06": 0.006, "DD-PBE0": 0.006, "r²SCAN": 0.005, "PBEsol": 0.006}, {"member": "Mg_Al(+1) in θ-Al₂O₃", "note": "on site 2 of Al's 2 kinds (6 O at a mean 1.93 Å in the crystal)", "HSE06": -0.007, "DD-PBE0": -0.007, "r²SCAN": -0.007, "PBEsol": -0.005}, {"member": "Mg_B(+1) in bulk hexagonal BN", "HSE06": -0.003, "DD-PBE0": -0.003, "r²SCAN": -0.002, "PBEsol": 0.005}, {"member": "Mg_B(+1) in cubic BN", "note": "its spin is spread widely", "HSE06": 0.043}, {"member": "Mg_Ga(+1) in β-Ga₂O₃", "note": "on site 2 of Ga's 2 kinds (6 O at a mean 2.00 Å in the crystal)", "HSE06": -0.006, "DD-PBE0": -0.006, "r²SCAN": -0.007, "PBEsol": -0.005}, {"member": "Mg_In(+1) in bixbyite In₂O₃", "note": "on site 2 of In's 2 kinds (6 O at a mean 2.19 Å in the crystal); perhaps not the lowest state", "HSE06": -0.013, "DD-PBE0": -0.013, "r²SCAN": -0.012, "PBEsol": -0.008}, {"member": "Mg_Si(0) in β-Si₃N₄", "HSE06": -0.002, "DD-PBE0": -0.002, "r²SCAN": -0.004, "PBEsol": -0.001}, {"member": "Mg_Sn(0) in rutile SnO₂", "HSE06": -0.008, "DD-PBE0": -0.008, "r²SCAN": -0.009, "PBEsol": -0.007}]}]}